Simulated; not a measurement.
{"series": "Paramagnetic pairs with Be on a site of Al in wurtzite AlN, at the charge -1", "what_changes": "its partner (a small v is a vacancy)", "about": "These values are gathered from the members' own records, and the series may have further members that aren't given here. A pair of members is compared in the methods that have both. The methods disagree on it if two put it in opposite orders, each by more than any stated margin, and it's otherwise too close to tell if one is within that margin. Signs are counted likewise. A percentage is null where the mean size is within the margin. Agreement between methods doesn't show that they're right.", "quantities": [{"quantity": "the principal hyperfine coupling of ²⁷Al, for the shell and along the axis where it's largest in HSE06, in MHz", "methods_and_checks": ["These are calculated by DFT in VASP, in HSE06, a dielectric-dependent PBE0, r²SCAN and PBEsol, all at HSE06's static structure, with no spin–orbit coupling. Even in the hybrids, a small isotropic part can be off by tens of per cent or more for that reason, as each record's tests on radicals show. Each cell has one k-point. For the same spin density a coupling goes as 1/S. Against measured couplings, HSE06's median error in size was 7% for nuclei other than transition-metal guests' own, which passed our check, and 39% for those, which missed it: d³ and d⁵ ions were too small, and the d⁷ and d⁸ ions of Co, Ni and Cu too large."], "members": [{"member": "Be_Al, S = 1/2", "HSE06": -31.2, "DD-PBE0": -31.0, "r²SCAN": -31.5, "PBEsol": -25.4}, {"member": "C_N, S = 1/2", "HSE06": -27.9, "DD-PBE0": -27.7, "r²SCAN": -30.6, "PBEsol": -24.0}, {"member": "Ca_Al, S = 1/2", "HSE06": -28.5, "DD-PBE0": -28.2, "r²SCAN": -28.3, "PBEsol": -21.9}, {"member": "Ge_Al, S = 1/2", "note": "never the lowest charge. In PBEsol this coupling differs between the one k-point and a mesh by 41% of the larger.", "HSE06": 21.2, "DD-PBE0": 21.4, "r²SCAN": 21.6, "PBEsol": 25.4}, {"member": "H_i, S = 1/2", "note": "never the lowest charge. In PBEsol this coupling differs between the one k-point and a mesh by 14% of the larger.", "HSE06": 52.0, "DD-PBE0": 52.6, "r²SCAN": 56.2, "PBEsol": 57.8}, {"member": "Hf_Al, S = 1/2", "note": "In PBEsol this coupling differs between the one k-point and a mesh by 14% of the larger.", "HSE06": 45.4, "DD-PBE0": 45.7, "r²SCAN": 47.4, "PBEsol": 52.8}, {"member": "Li_Al, S = 1", "HSE06": -15.7, "DD-PBE0": -15.6, "r²SCAN": -15.9, "PBEsol": -13.4}, {"member": "Mg_Al, S = 1/2", "HSE06": -26.9, "DD-PBE0": -26.7, "r²SCAN": -25.4, "PBEsol": -19.3}, {"member": "Ti_Al, S = 1/2", "note": "the PAW file's error in its metal's a is large", "HSE06": 15.1, "DD-PBE0": 15.3, "r²SCAN": 16.1, "PBEsol": 18.4}, {"member": "Zn_Al, S = 1/2", "HSE06": -26.7, "DD-PBE0": -26.5, "r²SCAN": -25.1, "PBEsol": -19.2}, {"member": "Zr_Al, S = 1/2", "note": "a small coupling of Zr is rough; the PAW file's error in its metal's a is large", "HSE06": 17.0, "DD-PBE0": 17.2, "r²SCAN": 18.6, "PBEsol": 18.9}, {"member": "v_Al, S = 3/2", "note": "another state is close", "HSE06": -10.8, "DD-PBE0": -10.7, "r²SCAN": -11.0, "PBEsol": -9.23}, {"member": "v_N, S = 1/2", "HSE06": 500.0, "DD-PBE0": 498.0, "r²SCAN": 525.0, "PBEsol": 449.0}], "agreement": {"margin": 1.0, "all methods": {"on_each_member's_sign": {"agree": 13, "disagree": 0}, "on_each_pair's_order": {"agree": 73, "disagree": 0, "too_close_to_tell": 5}}, "DD-PBE0 against HSE06": {"on_each_member's_sign": {"agree": 13, "disagree": 0}, "on_each_pair's_order": {"agree": 75, "disagree": 0, "too_close_to_tell": 3}, "mean_difference": 0.0615, "mean_absolute_difference_as_percent_of_the_mean_size": 0.6, "mean_absolute_difference_in_changes_between_members_as_percent_of_their_mean_size": 0.4}, "r²SCAN against HSE06": {"on_each_member's_sign": {"agree": 13, "disagree": 0}, "on_each_pair's_order": {"agree": 74, "disagree": 0, "too_close_to_tell": 4}, "mean_difference": 2.62, "mean_absolute_difference_as_percent_of_the_mean_size": 5.0, "mean_absolute_difference_in_changes_between_members_as_percent_of_their_mean_size": 5.0}, "PBEsol against HSE06": {"on_each_member's_sign": {"agree": 13, "disagree": 0}, "on_each_pair's_order": {"agree": 74, "disagree": 0, "too_close_to_tell": 4}, "mean_difference": 0.528, "mean_absolute_difference_as_percent_of_the_mean_size": 13.3, "mean_absolute_difference_in_changes_between_members_as_percent_of_their_mean_size": 10.2}}}, {"quantity": "the principal hyperfine coupling of ¹⁴N, for the shell and along the axis where it's largest in HSE06, in MHz", "methods_and_checks": ["These are calculated by DFT in VASP, in HSE06, a dielectric-dependent PBE0, r²SCAN and PBEsol, all at HSE06's static structure, with no spin–orbit coupling. Even in the hybrids, a small isotropic part can be off by tens of per cent or more for that reason, as each record's tests on radicals show. Each cell has one k-point. For the same spin density a coupling goes as 1/S. Against measured couplings, HSE06's median error in size was 7% for nuclei other than transition-metal guests' own, which passed our check, and 39% for those, which missed it: d³ and d⁵ ions were too small, and the d⁷ and d⁸ ions of Co, Ni and Cu too large."], "members": [{"member": "Be_Al, S = 1/2", "HSE06": 92.6, "DD-PBE0": 91.9, "r²SCAN": 113.0, "PBEsol": 75.0}, {"member": "C_N, S = 1/2", "HSE06": 9.5, "DD-PBE0": 9.45, "r²SCAN": 10.6, "PBEsol": 8.98}, {"member": "Ca_Al, S = 1/2", "HSE06": 99.5, "DD-PBE0": 98.7, "r²SCAN": 117.0, "PBEsol": 77.7}, {"member": "Ge_Al, S = 1/2", "note": "never the lowest charge", "HSE06": 91.6, "DD-PBE0": 91.7, "r²SCAN": 94.2, "PBEsol": 83.3}, {"member": "H_i, S = 1/2", "note": "never the lowest charge", "HSE06": 28.5, "DD-PBE0": 28.4, "r²SCAN": 31.2, "PBEsol": 25.6}, {"member": "Hf_Al, S = 1/2", "note": "In PBEsol this coupling differs between the one k-point and a mesh by 28% of the larger.", "HSE06": 20.7, "DD-PBE0": 20.9, "r²SCAN": 24.7, "PBEsol": 23.3}, {"member": "Li_Al, S = 1", "HSE06": 46.1, "DD-PBE0": 45.7, "r²SCAN": 56.4, "PBEsol": 36.7}, {"member": "Mg_Al, S = 1/2", "HSE06": 83.2, "DD-PBE0": 82.4, "r²SCAN": 96.1, "PBEsol": 59.0}, {"member": "Ti_Al, S = 1/2", "note": "the PAW file's error in its metal's a is large", "HSE06": -4.28, "DD-PBE0": -4.24, "r²SCAN": -2.59, "PBEsol": -4.63}, {"member": "Zn_Al, S = 1/2", "HSE06": 79.2, "DD-PBE0": 78.3, "r²SCAN": 93.1, "PBEsol": 57.8}, {"member": "Zr_Al, S = 1/2", "note": "a small coupling of Zr is rough; the PAW file's error in its metal's a is large", "HSE06": -4.45, "DD-PBE0": -4.36, "r²SCAN": -1.83, "PBEsol": -4.03}, {"member": "v_Al, S = 3/2", "note": "another state is close", "HSE06": 33.3, "DD-PBE0": 33.1, "r²SCAN": 39.6, "PBEsol": 27.2}, {"member": "v_N, S = 1/2", "HSE06": 29.2, "DD-PBE0": 29.3, "r²SCAN": 31.3, "PBEsol": 26.3}], "agreement": {"margin": 1.0, "all methods": {"on_each_member's_sign": {"agree": 13, "disagree": 0}, "on_each_pair's_order": {"agree": 72, "disagree": 3, "too_close_to_tell": 3}}, "DD-PBE0 against HSE06": {"on_each_member's_sign": {"agree": 13, "disagree": 0}, "on_each_pair's_order": {"agree": 75, "disagree": 0, "too_close_to_tell": 3}, "mean_difference": -0.263, "mean_absolute_difference_as_percent_of_the_mean_size": 0.7, "mean_absolute_difference_in_changes_between_members_as_percent_of_their_mean_size": 1.0}, "r²SCAN against HSE06": {"on_each_member's_sign": {"agree": 13, "disagree": 0}, "on_each_pair's_order": {"agree": 74, "disagree": 1, "too_close_to_tell": 3}, "mean_difference": 7.55, "mean_absolute_difference_as_percent_of_the_mean_size": 15.8, "mean_absolute_difference_in_changes_between_members_as_percent_of_their_mean_size": 16.8}, "PBEsol against HSE06": {"on_each_member's_sign": {"agree": 13, "disagree": 0}, "on_each_pair's_order": {"agree": 73, "disagree": 1, "too_close_to_tell": 4}, "mean_difference": -8.65, "mean_absolute_difference_as_percent_of_the_mean_size": 19.0, "mean_absolute_difference_in_changes_between_members_as_percent_of_their_mean_size": 24.4}}}]}